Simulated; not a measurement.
{"formula": "Y2PtSn2", "space_group": "C2/m", "property": "magnetic ground state among collinear orders", "method": {"name": "r²SCAN", "program": "dft", "known_error": "On metals with no moment on V to Ni or in an f shell in our tests, it told rightly whether a magnet has a net moment or is an antiferromagnet in 4 of 7, gave moments to 7 of 18 that have no magnetic order, and made weak magnets' moments several times too large. Its competing phases and elements may have used any of our builds. Put on one zero, their energies agreed within 0.13 meV per atom in nine of ten, but about one magnetic run in fifty ended in another state."}, "notes": ["The moments are spins alone, and a site's is that within a sphere whose radius is about 0.4 of its atom's shortest bond.", "A label such as Y2 counts that element's sites, in the structure's order.", "The values with spin–orbit coupling rest on a further run, with no atom moved and the spins started along c. All the others leave it out.", "The polarisation is averaged over about 0.1 eV."], "caution": "Some of these results are doubtful; see the notes after them.", "values": {"magnetic_order": "ferromagnetic", "kind_of_order_is_decided_in_this_method": false, "net_moment_μB_per_formula_unit": 0.28, "magnetisation_T": 0.027, "site_moments_μB": {"Y2": 0.08}, "spin_polarisation_at_fermi_level_percent": 25, "with_spin_orbit": {"net_spin_moment_μB_per_formula_unit": 0.13}, "without_it_on_the_same_k_points": {"net_spin_moment_μB_per_formula_unit": 0.14}, "list_of_orders": [{"order": "parallel spins", "energy_meV_per_magnetic_atom": 0}, {"order": "no moments", "energy_meV_per_magnetic_atom": 2.2}]}, "structure": {"cell": {"a": 10.93, "b": 4.51, "c": 11.018, "beta": 116.62}, "sites": [["Y", "4i", 0.0003, 0, 0.3278], ["Y", "4i", 0.1843, 0, 0.1222], ["Pt", "4i", 0.2789, 0, 0.6736], ["Sn", "4i", 0.3474, 0, 0.4505], ["Sn", "4i", 0.4661, 0, 0.115]], "relaxed_in": "r²SCAN", "starting_structure": "a guess, made by putting other elements into a known structure and scaling its cell"}, "ground_state": {"method": "r²SCAN", "program": "dft", "energy_above_hull_meV_per_atom": 33}, "notes_on_the_results": {"notes": ["By their coarse meshes of k-points, the list's energies can be several meV off.", "The magnetic order is undecided, since the lowest states are too close to rank with confidence. The values are for one of them. DFT often gives a metal weak moments that the real one lacks, so this one's may not be real.", "This is the lowest state found from seven collinear starts. The list's distances and energies, per magnetic atom, are from rougher runs with fewer k-points, on the structure relaxed from parallel spins. With the full k-points, and relaxed only where that promised a gain, the best other state lies 3.0 meV per magnetic atom higher. Most of the moment lies outside the spheres of the atoms that count as magnetic, so these energies aren't couplings between those atoms' spins. The atoms that count as magnetic here are half of the Y.", "Its states at the Fermi level have no value with spin–orbit coupling, since the ground state and the further runs with it and without it don't all have the same net moment, which may or may not be the coupling's doing."]}}